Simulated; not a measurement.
{"series": "Ordered monolayers: R = pentafluorophenyl; bare monoclinic HfO₂(-111); 2.29 molecules per nm²", "what_changes": "the head", "about": "These values are gathered from the members' own records, and the series may have further members that aren't given here. A pair of members is compared in the methods that have both. The methods disagree on it if two put it in opposite orders, each by more than any stated margin, and it's otherwise too close to tell if one is within that margin. Signs are counted likewise. A percentage is null where the mean size is within the margin. Agreement between methods doesn't show that they're right.", "quantities": [{"quantity": "the energy of the equation, per molecule, in eV", "methods_and_checks": ["Plane-wave PAW DFT in VASP 6.6.1, at 0 K with no vibrations. rev-vdW-DF2 relaxed the structures, and r²SCAN+rVV10, optB88-vdW and BEEF-vdW are single points on those. These calculations missed our marks against measured monolayers, as their changes of work function are off by 69 to 87%, mostly too negative, and their energies are unchecked. A second, harder search of 55 random layers found a packing over 0.1 eV lower for 3 of them, by up to 0.3 eV (16%). It moved their changes of work function, which depend strongly on the packing, by about 0.14 eV (12%) on average, and by up to 1.6 eV."], "members": [{"member": "R–COOH → RCOO* + H*", "rev-vdW-DF2": -2.87, "r²SCAN+rVV10": -3.22, "optB88-vdW": -3.06, "BEEF-vdW": -2.5}, {"member": "R–PO(OH)₂ → RPO₃H* + H*", "note": "Protons moved as it relaxed. In each cell the molecules have given 2 to the face, where by the equation they give 1. The values are of the relaxed structure.", "rev-vdW-DF2": -3.93, "r²SCAN+rVV10": -4.4, "optB88-vdW": -4.15, "BEEF-vdW": -3.34}, {"member": "R–SH → RS* + H*", "rev-vdW-DF2": -2.07, "r²SCAN+rVV10": -2.43, "optB88-vdW": -2.27, "BEEF-vdW": -1.6}], "agreement": {"margin": 0.1, "all methods": {"on_each_member's_sign": {"agree": 3, "disagree": 0}, "on_each_pair's_order": {"agree": 3, "disagree": 0}}, "r²SCAN+rVV10 against rev-vdW-DF2": {"on_each_member's_sign": {"agree": 3, "disagree": 0}, "on_each_pair's_order": {"agree": 3, "disagree": 0}, "mean_difference": -0.393, "mean_absolute_difference_as_percent_of_the_mean_size": 13.3, "mean_absolute_difference_in_changes_between_members_as_percent_of_their_mean_size": 6.5}, "optB88-vdW against rev-vdW-DF2": {"on_each_member's_sign": {"agree": 3, "disagree": 0}, "on_each_pair's_order": {"agree": 3, "disagree": 0}, "mean_difference": -0.203, "mean_absolute_difference_as_percent_of_the_mean_size": 6.9, "mean_absolute_difference_in_changes_between_members_as_percent_of_their_mean_size": 1.6}, "BEEF-vdW against rev-vdW-DF2": {"on_each_member's_sign": {"agree": 3, "disagree": 0}, "on_each_pair's_order": {"agree": 3, "disagree": 0}, "mean_difference": 0.477, "mean_absolute_difference_as_percent_of_the_mean_size": 16.1, "mean_absolute_difference_in_changes_between_members_as_percent_of_their_mean_size": 11.8}}}, {"quantity": "the change of work function, in eV", "methods_and_checks": ["Plane-wave PAW DFT in VASP 6.6.1, at 0 K with no vibrations. rev-vdW-DF2 relaxed the structures, and r²SCAN+rVV10, optB88-vdW and BEEF-vdW are single points on those. These calculations missed our marks against measured monolayers, as their changes of work function are off by 69 to 87%, mostly too negative, and their energies are unchecked. A second, harder search of 55 random layers found a packing over 0.1 eV lower for 3 of them, by up to 0.3 eV (16%). It moved their changes of work function, which depend strongly on the packing, by about 0.14 eV (12%) on average, and by up to 1.6 eV."], "members": [{"member": "R–COOH → RCOO* + H*", "rev-vdW-DF2": -0.58, "r²SCAN+rVV10": -0.6, "optB88-vdW": -0.57, "BEEF-vdW": -0.47}, {"member": "R–PO(OH)₂ → RPO₃H* + H*", "note": "Protons moved as it relaxed. In each cell the molecules have given 2 to the face, where by the equation they give 1. The values are of the relaxed structure.", "rev-vdW-DF2": -0.08, "r²SCAN+rVV10": -0.05, "optB88-vdW": -0.06, "BEEF-vdW": 0.06}, {"member": "R–SH → RS* + H*", "rev-vdW-DF2": 0.19, "r²SCAN+rVV10": 0.21, "optB88-vdW": 0.2, "BEEF-vdW": 0.28}], "agreement": {"margin": 0.3, "all methods": {"on_each_member's_sign": {"agree": 1, "disagree": 0, "too_close_to_tell": 2}, "on_each_pair's_order": {"agree": 2, "disagree": 0, "too_close_to_tell": 1}}, "r²SCAN+rVV10 against rev-vdW-DF2": {"on_each_member's_sign": {"agree": 1, "disagree": 0, "too_close_to_tell": 2}, "on_each_pair's_order": {"agree": 2, "disagree": 0, "too_close_to_tell": 1}, "mean_difference": 0.01, "mean_absolute_difference_as_percent_of_the_mean_size": null, "mean_absolute_difference_in_changes_between_members_as_percent_of_their_mean_size": 6.5}, "optB88-vdW against rev-vdW-DF2": {"on_each_member's_sign": {"agree": 1, "disagree": 0, "too_close_to_tell": 2}, "on_each_pair's_order": {"agree": 2, "disagree": 0, "too_close_to_tell": 1}, "mean_difference": 0.0133, "mean_absolute_difference_as_percent_of_the_mean_size": null, "mean_absolute_difference_in_changes_between_members_as_percent_of_their_mean_size": 1.3}, "BEEF-vdW against rev-vdW-DF2": {"on_each_member's_sign": {"agree": 1, "disagree": 0, "too_close_to_tell": 2}, "on_each_pair's_order": {"agree": 2, "disagree": 0, "too_close_to_tell": 1}, "mean_difference": 0.113, "mean_absolute_difference_as_percent_of_the_mean_size": null, "mean_absolute_difference_in_changes_between_members_as_percent_of_their_mean_size": 6.5}}}]}